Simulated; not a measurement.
{"material": "P6₃/m Si₃N₄(11-20) on P2₁2₁2₁ BaSiO₃(001)", "family": "junctions of semiconductors and insulators", "design": {"substrate": "BaSiO3", "film": "Si3N4", "fit": 1}, "method": "One abrupt interface between two stoichiometric slabs in vacuum, at 0 K, with the film strained to the substrate. Indices are on the axes of each space group's standard setting. Each crystal was relaxed beforehand in r²SCAN+rVV10 in VASP. The learned potential PET-MAD ranked its faces and endings, and with D3 chose the arrangement, and but for magnetic metals and some other magnets set the film's thinning and inner displacements and each slab's far face, which DFT holds as they are. r²SCAN+rVV10 in our DFT code (PAW, 480 eV, dipole correction) relaxed up to 6 Å on each side of the interface, and the same atoms of each slab alone, for up to three pairs of endings. The values are those of the pair with the highest work of separation less the cost of its two cuts, which is the potential's less what the bare slabs gain in DFT. Band edges are those of the unstrained bulk crystals in HSE06, plus any spin–orbit shift from r²SCAN in VASP, lined up by the atoms' potentials in each slab's middle, and followed to the interface along any field there.", "check_against_measurements": {"summary": "The valence offsets were compared with published measurements on 103 pairs, whatever face was measured, and the conduction offsets on 40, many of them derived from measured gaps. They were 0.91 and 0.93 eV off (root mean square). Half of the valence offsets were within 0.38 eV, but 19 missed by over 1 eV, and the worst by 3.9 eV. Sorted afterwards, those with a face that is said to be made neutral by a partly filled plane, or with a warning of a field, did no better than predicting no change, and those with a gap of over 6 eV were about 1.2 eV off. The work and the dipole are unchecked. About a fifth of the library was added after this comparison: most of its magnets, ordered alloys and semimetals, every crystal of over 24 atoms, and those with Pr, Nd or a noble gas.", "properties": {"valence offset": {"bar": "missed, with a mean error in a change of 0.92 eV, against a bar of 0.35 and 1.76 for predicting no change", "least_change_taken_as_resolved": "0.95 eV"}, "conduction offset": {"bar": "missed, with a mean error in a change of 0.70 eV, against a bar of 0.35 and 1.42 for predicting no change", "least_change_taken_as_resolved": "0.95 eV"}}}, "warnings": ["Nothing tests how far the two crystals would react in time, or whether this interface could be grown. Other faces, endings or oxygen contents can give very different values."], "caution": "Some of these results are doubtful; see the notes after them.", "substrate": {"formula": "BaSiO3", "space_group": "P2_12_12_1", "lattice_lengths_A": [4.569, 5.577, 12.419], "face": "(001)", "cells_in_the_ending": 1, "outer_planes_before_relaxing": "O, Ba at 0.3 Å, SiO at 1.0 Å, O at 1.5 Å", "on_the_relaxed_bare_face": "each element's outermost atom lies at a depth of 0.0 Å for O, 0.3 Å for Ba and 1.1 Å for Si", "hse06_gap_eV": 6.46, "r2scan_rvv10_gap_without_spin_orbit_coupling_eV": 5.34, "spin_orbit_coupling_included": true, "bare_ionisation_energy_eV": 6.36, "bare_electron_affinity_eV": -0.09}, "film": {"formula": "Si3N4", "space_group": "P6_3/m", "lattice_lengths_A": [7.597, 7.597, 2.903], "face": "(11-20)", "cells_in_the_ending": 1, "outer_planes_before_relaxing": "Si₂N, N at 1.1 Å, N at 1.4 Å, SiN₂ at 2.3 Å (the cut goes through a plane of Si₂N₂, and leaves it partly filled, with Si₂N)", "on_the_relaxed_bare_face": "each element's outermost atom lies at a depth of 0.0 Å for N and 0.1 Å for Si", "note": "The lattice lengths are the unstrained crystal's, and the bare levels the strained film's.", "hse06_gap_eV": 5.79, "r2scan_rvv10_gap_without_spin_orbit_coupling_eV": 4.97, "spin_orbit_coupling_included": false, "bare_ionisation_energy_eV": 6.3, "bare_electron_affinity_eV": 0.51}, "fit": "2 cells of Si₃N₄(11-20) on 3 of BaSiO₃(001), with [0001] along [010], in 76.4 Å² and 230 atoms; the film is strained by +4.2% and −3.9% in the plane and −0.7% along its normal", "values": {"valence_offset_eV": 2.66, "conduction_offset_eV": 1.99, "work_of_separation_J_per_m2": 1.94, "shortest_distance_across_A": 1.68, "interface_dipole_eV": 2.6, "alignment": "staggered (type II), with the lower conduction edge in BaSiO₃ and the higher valence edge in Si₃N₄"}, "standard_errors": {"valence_offset_eV": 0.1, "conduction_offset_eV": 0.1, "interface_dipole_eV": 0.1}, "definitions": {"valence_offset_eV": "The film's valence edge less the substrate's.", "conduction_offset_eV": "The film's conduction edge less the substrate's.", "work_of_separation_J_per_m2": "The energy to part the interface into two relaxed slabs, with the film still strained.", "shortest_distance_across_A": "The shortest distance between an atom of the substrate and one of the film.", "interface_dipole_eV": "How far joining raises the film's levels against the substrate's, from where a common vacuum level puts them.", "standard_errors": "Rough allowances for tied endings, a field in a slab, charge in r²SCAN's bands or a semimetal's gap on the k-mesh. They aren't statistical, and leave out the method's own error."}, "search": ["the learned potential PET-MAD, with D3's dispersion, relaxed 32 placings of 2 pairs of endings, and has a work of separation of 2.15 J/m² for this one", "BaSiO₃ ends, before relaxing and in one cell of its face, in O, Ba at 0.3 Å, SiO at 1.0 Å, O at 1.5 Å", "Si₃N₄ ends, before relaxing and in one cell of its face, in Si₂N, N at 1.1 Å, N at 1.4 Å, SiN₂ at 2.3 Å (the cut goes through a plane of Si₂N₂, and leaves it partly filled, with Si₂N)"], "other_endings": ["in the same DFT with Si₃N₄ ending in N, Si₂N at 1.0 Å, N at 1.4 Å, SiN₂ at 2.4 Å (the cut goes through a plane of Si₂N₂, and leaves it partly filled, with N), which ranks 0.48 J/m² behind: valence offset −2.41 eV, conduction offset −3.08 eV, dipole +1.52 eV and work of separation 1.24 J/m², with a bare ionisation energy of 10.29 eV for Si₃N₄ and Si–O nearest across (its joined cell's furthest atom, of O, moved 1.36 Å; less sure, for states deep in a bare slab's gap and a rearranged joined cell)"], "bonding": "shortest distance across 1.68 Å (Si–O, the film's atom first); contacts within 1.17 times their covalent radii and 0.7 Å of both atoms' shortest: Si–O 3.9 per nm² at 1.68–1.72 Å, N–Ba 10.5 per nm² at 2.57–3.21 Å, Si–Ba 1.3 per nm² at 3.25 Å", "structure": {"cell_A": [[0.0, 5.577, 0.0], [-13.708, 0.0, 0.0], [0.0, 0.0, 51.2]], "symbols": "O Ba O Si O O Si O Ba O O Ba O Si O O Si O Ba O O Ba O Si O O Si O Ba O O Ba O Si O O Si O Ba O O Ba O Si O O Si O Ba O O Ba O Si O O Si O Ba O O Ba O Si O O Si O Ba O O Ba O Si O O Si O Ba O O Ba O Si O O Si O Ba O Si N Si N N Si N N Si N N Si N Si Si N Si N N Si N N Si N N Si N Si Si N Si N N Si N N Si N N Si N Si Si N Si N N Si N N Si N N Si N Si Si N Si N N Si N N Si N N Si N Si Si N Si N N Si N N Si N N Si N Si Si N Si N N Si N N Si N N Si N Si Si N Si N N Si N N Si N N Si N Si Si N Si N N Si N N Si N N Si N Si Si N Si N N Si N N Si N N Si N Si", "substrate_atoms": 90, "positions_from_the_learned_potential_A": [[-5.67, 2.27, 6.87], [-7.88, 3.79, 7.16], [-5.67, 5.15, 7.65], [-5.37, 1.13, 7.92], [-8.3, 1.17, 8.31], [-6.01, 1.52, 9.43], [-7.64, 1.66, 9.75], [-7.93, 3.23, 9.94], [-5.59, 4.53, 10.61], [-7.98, 0.66, 10.96], [-5.73, 3.43, 12.99], [-8.08, 1.76, 13.31], [-5.74, 0.45, 13.9], [-6.04, 4.47, 14.17], [-7.66, 4.36, 14.53], [-5.38, 4.01, 15.62], [-8.33, 3.89, 15.99], [-8.03, 2.34, 16.26], [-5.8, 1.03, 16.84], [-8.01, 4.94, 17.17], [-5.5, 2.41, 19.16], [-8.17, 3.79, 19.34], [-5.63, 5.31, 19.76], [-5.33, 1.23, 20.2], [-8.35, 0.89, 20.65], [-6.13, 1.63, 21.6], [-7.76, 1.66, 21.96], [-8.19, 3.16, 22.18], [-5.95, 4.31, 22.11], [-7.69, 0.72, 23.3], [-1.1, 2.27, 6.87], [-3.31, 3.79, 7.16], [-1.1, 5.15, 7.65], [-0.8, 1.13, 7.92], [-3.73, 1.17, 8.31], [-1.44, 1.52, 9.43], [-3.07, 1.66, 9.75], [-3.36, 3.23, 9.94], [-1.02, 4.53, 10.61], [-3.41, 0.66, 10.96], [-1.16, 3.43, 12.99], [-3.52, 1.76, 13.31], [-1.17, 0.45, 13.9], [-1.47, 4.47, 14.17], [-3.09, 4.36, 14.53], [-0.81, 4.01, 15.62], [-3.76, 3.89, 15.99], [-3.46, 2.34, 16.26], [-1.23, 1.03, 16.84], [-3.44, 4.94, 17.17], [-1.1, 2.02, 19.49], [-3.1, 3.75, 19.35], [-1.11, 5.03, 20.3], [-0.78, 0.97, 20.67], [-3.78, 1.23, 20.84], [-1.58, 1.34, 22.14], [-3.16, 1.23, 22.34], [-3.76, 2.52, 23.16], [-0.36, 4.23, 24.25], [-3.64, 5.45, 23.17], [-10.24, 2.27, 6.87], [-12.45, 3.79, 7.16], [-10.24, 5.15, 7.65], [-9.94, 1.13, 7.92], [-12.87, 1.17, 8.31], [-10.58, 1.52, 9.43], [-12.21, 1.66, 9.75], [-12.5, 3.23, 9.94], [-10.16, 4.53, 10.61], [-12.55, 0.66, 10.96], [-10.3, 3.43, 12.99], [-12.65, 1.76, 13.31], [-10.31, 0.45, 13.9], [-10.61, 4.47, 14.17], [-12.23, 4.36, 14.53], [-9.95, 4.01, 15.62], [-12.89, 3.89, 15.99], [-12.59, 2.34, 16.26], [-10.37, 1.03, 16.84], [-12.58, 4.94, 17.17], [-10.27, 2.23, 19.35], [-12.49, 3.76, 19.67], [-10.35, 5.18, 19.6], [-10.02, 0.98, 20.31], [-12.92, 1.13, 21.11], [-10.5, 1.19, 21.86], [-12.02, 1.3, 22.53], [-12.24, 2.77, 23.11], [-10.2, 4.0, 24.36], [-12.19, 0.08, 23.53], [-6.77, 1.04, 44.33], [-5.64, 2.43, 44.2], [-4.13, 2.43, 43.53], [-3.32, 1.04, 43.2], [-7.74, 1.04, 42.94], [-8.3, 2.43, 42.07], [-9.95, 2.44, 41.82], [-0.77, 1.03, 41.88], [-2.39, 1.04, 41.56], [-3.15, 2.43, 40.88], [-7.37, 2.43, 40.57], [-13.42, 1.04, 40.53], [-12.43, 2.43, 40.43], [-10.68, 2.43, 40.29], [-6.93, 1.03, 39.7], [-5.18, 1.04, 39.5], [-4.18, 2.43, 39.46], [-10.18, 1.04, 39.41], [-0.85, 1.04, 39.15], [-1.36, 2.43, 38.33], [-3.11, 2.43, 38.11], [-7.63, 1.03, 38.11], [-9.37, 1.04, 37.89], [-9.91, 2.43, 37.06], [-0.59, 2.43, 36.77], [-6.58, 1.03, 36.72], [-5.57, 2.43, 36.69], [-3.81, 2.42, 36.52], [-0.08, 1.04, 35.92], [-12.03, 1.04, 35.76], [-11.02, 2.43, 35.72], [-3.3, 1.03, 35.67], [-7.68, 1.03, 35.38], [-8.22, 2.43, 34.55], [-9.96, 2.43, 34.33], [-0.78, 1.03, 34.33], [-2.52, 1.04, 34.12], [-3.05, 2.43, 33.28], [-7.44, 2.43, 33.0], [-13.43, 1.03, 32.95], [-12.42, 2.43, 32.91], [-10.67, 2.42, 32.75], [-6.93, 1.04, 32.15], [-5.18, 1.04, 31.98], [-4.16, 2.43, 31.95], [-10.16, 1.03, 31.9], [-0.83, 1.03, 31.61], [-1.37, 2.43, 30.78], [-3.12, 2.43, 30.56], [-7.64, 1.04, 30.59], [-9.38, 1.04, 30.34], [-9.88, 2.44, 29.49], [-0.6, 2.42, 29.24], [-6.59, 1.04, 29.23], [-5.56, 2.41, 29.17], [-3.82, 2.42, 28.99], [-0.07, 1.03, 28.35], [-12.03, 1.04, 28.28], [-11.05, 2.44, 28.13], [-3.36, 1.04, 28.1], [-7.7, 1.04, 27.91], [-8.44, 2.36, 27.1], [-10.03, 2.49, 26.77], [-0.73, 1.02, 26.79], [-2.36, 1.04, 26.65], [-2.95, 2.43, 25.74], [-7.59, 2.43, 25.49], [-7.04, 1.01, 24.8], [-5.3, 1.07, 24.82], [-4.3, 2.46, 24.74], [-6.77, 3.83, 44.33], [-5.64, 5.22, 44.2], [-4.13, 5.22, 43.53], [-3.32, 3.83, 43.2], [-7.74, 3.82, 42.94], [-8.3, 5.22, 42.07], [-9.95, 5.22, 41.82], [-0.77, 3.82, 41.88], [-2.39, 3.83, 41.56], [-3.15, 5.22, 40.88], [-7.37, 5.22, 40.57], [-13.42, 3.82, 40.53], [-12.43, 5.22, 40.43], [-10.68, 5.22, 40.29], [-6.93, 3.82, 39.7], [-5.18, 3.82, 39.5], [-4.18, 5.22, 39.46], [-10.18, 3.82, 39.41], [-0.85, 3.83, 39.15], [-1.36, 5.22, 38.33], [-3.11, 5.22, 38.11], [-7.63, 3.82, 38.11], [-9.37, 3.82, 37.89], [-9.91, 5.22, 37.06], [-0.59, 5.22, 36.77], [-6.58, 3.82, 36.72], [-5.57, 5.21, 36.69], [-3.81, 5.21, 36.52], [-0.08, 3.83, 35.92], [-12.03, 3.83, 35.76], [-11.02, 5.22, 35.72], [-3.3, 3.82, 35.67], [-7.68, 3.82, 35.38], [-8.22, 5.22, 34.55], [-9.96, 5.22, 34.33], [-0.78, 3.82, 34.33], [-2.52, 3.82, 34.12], [-3.05, 5.22, 33.28], [-7.44, 5.22, 33.0], [-13.43, 3.82, 32.95], [-12.42, 5.21, 32.91], [-10.67, 5.21, 32.75], [-6.93, 3.83, 32.15], [-5.18, 3.83, 31.98], [-4.16, 5.22, 31.95], [-10.16, 3.82, 31.9], [-0.83, 3.82, 31.61], [-1.37, 5.22, 30.78], [-3.12, 5.22, 30.56], [-7.63, 3.83, 30.53], [-9.39, 3.82, 30.35], [-9.88, 5.21, 29.5], [-0.6, 5.22, 29.24], [-6.52, 3.82, 29.21], [-5.57, 5.23, 29.16], [-3.82, 5.23, 28.99], [-0.09, 3.82, 28.37], [-12.05, 3.83, 28.23], [-11.05, 5.22, 28.15], [-3.42, 3.83, 28.11], [-7.43, 3.8, 27.63], [-8.43, 5.28, 27.14], [-10.02, 5.22, 26.8], [-0.8, 3.81, 26.83], [-2.45, 3.82, 26.69], [-2.92, 5.22, 25.75], [-7.58, 5.22, 25.58], [-6.72, 3.82, 25.88], [-5.24, 3.88, 24.95], [-4.25, 5.3, 24.76]], "relaxed_positions_A": [[-5.67, 2.27, 6.87], [-7.88, 3.79, 7.16], [-5.67, 5.15, 7.65], [-5.37, 1.13, 7.92], [-8.3, 1.17, 8.31], [-6.01, 1.52, 9.43], [-7.64, 1.66, 9.75], [-7.93, 3.23, 9.94], [-5.59, 4.53, 10.61], [-7.98, 0.66, 10.96], [-5.73, 3.43, 12.99], [-8.08, 1.76, 13.31], [-5.74, 0.45, 13.9], [-6.04, 4.47, 14.17], [-7.66, 4.36, 14.53], [-5.38, 4.01, 15.62], [-8.33, 3.89, 15.99], [-8.03, 2.34, 16.26], [-5.8, 1.03, 16.84], [-8.01, 4.94, 17.17], [-5.5, 2.38, 19.1], [-8.15, 3.84, 19.36], [-5.66, 5.31, 19.78], [-5.34, 1.24, 20.18], [-8.33, 0.97, 20.57], [-6.14, 1.68, 21.58], [-7.78, 1.69, 21.93], [-8.2, 3.2, 22.15], [-5.98, 4.34, 22.18], [-7.73, 0.74, 23.24], [-1.1, 2.27, 6.87], [-3.31, 3.79, 7.16], [-1.1, 5.15, 7.65], [-0.8, 1.13, 7.92], [-3.73, 1.17, 8.31], [-1.44, 1.52, 9.43], [-3.07, 1.66, 9.75], [-3.36, 3.23, 9.94], [-1.02, 4.53, 10.61], [-3.41, 0.66, 10.96], [-1.16, 3.43, 12.99], [-3.52, 1.76, 13.31], [-1.17, 0.45, 13.9], [-1.47, 4.47, 14.17], [-3.09, 4.36, 14.53], [-0.81, 4.01, 15.62], [-3.76, 3.89, 15.99], [-3.46, 2.34, 16.26], [-1.23, 1.03, 16.84], [-3.44, 4.94, 17.17], [-1.04, 2.21, 19.53], [-3.12, 3.81, 19.42], [-1.11, 5.18, 20.0], [-0.77, 1.04, 20.61], [-3.79, 1.23, 20.8], [-1.59, 1.27, 22.08], [-3.18, 1.22, 22.31], [-3.78, 2.51, 23.11], [-0.2, 4.85, 24.55], [-3.65, 5.44, 23.13], [-10.24, 2.27, 6.87], [-12.45, 3.79, 7.16], [-10.24, 5.15, 7.65], [-9.94, 1.13, 7.92], [-12.87, 1.17, 8.31], [-10.58, 1.52, 9.43], [-12.21, 1.66, 9.75], [-12.5, 3.23, 9.94], [-10.16, 4.53, 10.61], [-12.55, 0.66, 10.96], [-10.3, 3.43, 12.99], [-12.65, 1.76, 13.31], [-10.31, 0.45, 13.9], [-10.61, 4.47, 14.17], [-12.23, 4.36, 14.53], [-9.95, 4.01, 15.62], [-12.89, 3.89, 15.99], [-12.59, 2.34, 16.26], [-10.37, 1.03, 16.84], [-12.58, 4.94, 17.17], [-10.23, 2.3, 19.22], [-12.48, 3.86, 19.84], [-10.32, 5.26, 19.5], [-9.99, 1.06, 20.21], [-12.92, 1.04, 21.13], [-10.48, 1.33, 21.73], [-11.97, 1.53, 22.45], [-12.26, 3.08, 22.72], [-10.21, 3.99, 24.4], [-11.96, 0.52, 23.68], [-6.78, 1.0, 44.29], [-5.64, 2.4, 44.17], [-4.14, 2.4, 43.49], [-3.32, 1.0, 43.16], [-7.75, 1.0, 42.9], [-8.3, 2.39, 42.03], [-9.95, 2.4, 41.78], [-0.78, 1.0, 41.84], [-2.4, 1.0, 41.52], [-3.15, 2.39, 40.84], [-7.38, 2.39, 40.53], [-13.43, 1.0, 40.49], [-12.43, 2.39, 40.39], [-10.69, 2.39, 40.25], [-6.93, 1.0, 39.66], [-5.18, 1.0, 39.46], [-4.19, 2.39, 39.42], [-10.19, 1.0, 39.37], [-0.85, 1.0, 39.11], [-1.36, 2.39, 38.29], [-3.11, 2.39, 38.07], [-7.64, 1.0, 38.07], [-9.38, 1.0, 37.85], [-9.91, 2.39, 37.02], [-0.59, 2.39, 36.73], [-6.58, 1.0, 36.68], [-5.57, 2.39, 36.65], [-3.82, 2.39, 36.48], [-0.08, 1.0, 35.88], [-12.04, 1.0, 35.72], [-11.02, 2.4, 35.68], [-3.31, 0.99, 35.63], [-7.69, 1.0, 35.34], [-8.23, 2.39, 34.51], [-9.97, 2.39, 34.3], [-0.78, 1.0, 34.3], [-2.52, 1.0, 34.08], [-3.06, 2.39, 33.24], [-7.45, 2.39, 32.96], [-13.44, 1.0, 32.91], [-12.43, 2.39, 32.87], [-10.67, 2.39, 32.71], [-6.94, 1.0, 32.11], [-5.18, 1.0, 31.94], [-4.17, 2.4, 31.91], [-10.16, 0.99, 31.86], [-0.84, 1.0, 31.57], [-1.37, 2.39, 30.74], [-3.12, 2.4, 30.52], [-7.64, 1.0, 30.54], [-9.39, 1.0, 30.31], [-9.87, 2.4, 29.44], [-0.62, 2.38, 29.19], [-6.59, 1.01, 29.19], [-5.57, 2.39, 29.1], [-3.82, 2.39, 28.95], [-0.08, 0.99, 28.31], [-12.04, 1.01, 28.24], [-11.06, 2.4, 28.08], [-3.36, 1.0, 28.05], [-7.7, 1.02, 27.85], [-8.47, 2.34, 27.07], [-10.05, 2.45, 26.72], [-0.72, 0.95, 26.74], [-2.36, 1.02, 26.63], [-2.97, 2.38, 25.7], [-7.61, 2.42, 25.44], [-7.06, 1.0, 24.76], [-5.32, 1.04, 24.77], [-4.3, 2.43, 24.71], [-6.78, 3.79, 44.29], [-5.64, 5.19, 44.17], [-4.14, 5.18, 43.49], [-3.32, 3.79, 43.16], [-7.75, 3.79, 42.9], [-8.3, 5.18, 42.03], [-9.95, 5.19, 41.78], [-0.78, 3.78, 41.84], [-2.4, 3.79, 41.52], [-3.15, 5.18, 40.84], [-7.38, 5.18, 40.53], [-13.43, 3.79, 40.49], [-12.43, 5.18, 40.39], [-10.69, 5.18, 40.25], [-6.93, 3.79, 39.66], [-5.18, 3.79, 39.46], [-4.19, 5.18, 39.42], [-10.19, 3.79, 39.37], [-0.85, 3.79, 39.11], [-1.36, 5.18, 38.29], [-3.11, 5.18, 38.07], [-7.64, 3.79, 38.07], [-9.38, 3.79, 37.85], [-9.91, 5.18, 37.02], [-0.59, 5.18, 36.73], [-6.58, 3.78, 36.68], [-5.57, 5.18, 36.65], [-3.82, 5.18, 36.48], [-0.08, 3.79, 35.88], [-12.04, 3.79, 35.72], [-11.02, 5.19, 35.68], [-3.31, 3.78, 35.63], [-7.69, 3.79, 35.34], [-8.23, 5.18, 34.51], [-9.97, 5.18, 34.3], [-0.78, 3.79, 34.3], [-2.52, 3.79, 34.08], [-3.06, 5.18, 33.24], [-7.45, 5.18, 32.96], [-13.44, 3.78, 32.91], [-12.43, 5.18, 32.87], [-10.67, 5.18, 32.71], [-6.94, 3.79, 32.11], [-5.18, 3.79, 31.94], [-4.17, 5.19, 31.91], [-10.16, 3.78, 31.86], [-0.84, 3.79, 31.57], [-1.37, 5.18, 30.74], [-3.12, 5.18, 30.52], [-7.64, 3.79, 30.48], [-9.4, 3.78, 30.31], [-9.87, 5.18, 29.45], [-0.61, 5.18, 29.19], [-6.53, 3.79, 29.18], [-5.57, 5.2, 29.1], [-3.82, 5.2, 28.95], [-0.1, 3.78, 28.33], [-12.06, 3.8, 28.2], [-11.06, 5.19, 28.11], [-3.43, 3.79, 28.05], [-7.45, 3.79, 27.58], [-8.46, 5.26, 27.11], [-10.05, 5.2, 26.76], [-0.8, 3.75, 26.79], [-2.44, 3.77, 26.65], [-2.91, 5.19, 25.71], [-7.6, 5.2, 25.52], [-6.75, 3.81, 25.85], [-5.24, 3.86, 24.93], [-4.25, 5.28, 24.74]], "largest_force_eV_per_A": 0.047}, "notes_on_the_results": {"warnings": ["The slab of Si₃N₄ carries a field, by which its levels are put 0.64 eV lower at the interface than in its middle. The values are less sure for that.", "Alone, the slab of Si₃N₄ has states deep in its gap, as a face that isn't fully reconstructed does. Its bare levels, the dipole and the work may therefore be far from a real surface's, and so may the line-up where the crystals hardly bond.", "The joined cell has next to no gap in r²SCAN, so the offsets depend on how the states there are filled.", "The joined cell has rearranged, moving an atom of Ba in BaSiO₃ by 1.7 Å and an atom of Si in Si₃N₄ by 1.3 Å, and another search could end elsewhere.", "The crystals have begun to react or mix, and the values include that. These atoms have lost at least half of their shortest bonds to their own crystal, and are bonded to the other: 2 Ba of BaSiO₃ (from O to N).", "Alone, the slab of Si₃N₄ has rearranged, moving an atom of Si by 1.3 Å, much as in the joined cell. Its bare levels are that slab's, and the work is measured against it."]}, "run_times": ["structure search with the learned potential PET-MAD and D3 (230 atoms): 763 s on 16 vCPUs (Intel Xeon).", "r²SCAN+rVV10 potentials and edges of a bulk crystal in our DFT code, 2 runs (14 to 20 atoms): 7 to 14 s each on 16 vCPUs (AMD EPYC).", "HSE06 band edges of a bulk crystal in our DFT code, 2 runs (14 to 20 atoms): 12 s each on 16 vCPUs (AMD EPYC).", "r²SCAN+rVV10 relaxation of a slab in our DFT code (230 atoms): 4,746 s on 16 vCPUs (Intel Xeon).", "r²SCAN+rVV10 relaxation of a slab in our DFT code, 5 runs (90 to 230 atoms): 200 to 1,714 s each on 16 vCPUs (Intel Xeon).", "r²SCAN+rVV10 single point of a slab in our DFT code, 5 runs (90 to 230 atoms): 67 to 298 s each on 16 vCPUs (Intel Xeon)."]}